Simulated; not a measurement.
{"formula": "Sc8SbTe3", "space_group": "Pm", "property": "magnetic ground state among collinear orders", "method": {"name": "r²SCAN", "program": "dft", "known_error": "On metals with no moment on V to Ni or in an f shell in our tests, it told rightly whether a magnet has a net moment or is an antiferromagnet in 4 of 7, gave moments to 7 of 18 that have no magnetic order, and made weak magnets' moments several times too large. Its competing phases and elements may have used any of our builds. Put on one zero, their energies agreed within 0.13 meV per atom in nine of ten, but about one magnetic run in fifty ended in another state."}, "notes": ["The moments are spins alone, and a site's is that within a sphere whose radius is about 0.4 of its atom's shortest bond.", "A label such as Sc1 counts that element's sites, in the structure's order.", "The values with spin–orbit coupling rest on a further run, with no atom moved and the spins started along c. All the others leave it out.", "The polarisation is averaged over about 0.1 eV."], "caution": "Some of these results are doubtful; see the notes after them.", "structure": {"cell": {"a": 10.717, "b": 4.004, "c": 19.989, "beta": 90.02}, "sites": [["Sc", "1a", 0, 0, 0], ["Sc", "1a", 0.0045, 0, 0.5002], ["Sc", "1a", 0.1467, 0, 0.2657], ["Sc", "1a", 0.284, 0, 0.6111], ["Sc", "1a", 0.3213, 0, 0.4105], ["Sc", "1a", 0.3738, 0, 0.8054], ["Sc", "1a", 0.4122, 0, 0.1669], ["Sc", "1a", 0.5921, 0, 0.6669], ["Sc", "1a", 0.6292, 0, 0.304], ["Sc", "1a", 0.6836, 0, 0.9109], ["Sc", "1a", 0.7189, 0, 0.1113], ["Sc", "1a", 0.8576, 0, 0.7655], ["Sc", "1b", 0.0919, 0.5, 0.3802], ["Sc", "1b", 0.1299, 0.5, 0.7425], ["Sc", "1b", 0.1829, 0.5, 0.1366], ["Sc", "1b", 0.2193, 0.5, 0.9357], ["Sc", "1b", 0.3576, 0.5, 0.2814], ["Sc", "1b", 0.4999, 0.5, 0.0472], ["Sc", "1b", 0.5039, 0.5, 0.5462], ["Sc", "1b", 0.6479, 0.5, 0.7821], ["Sc", "1b", 0.7852, 0.5, 0.4358], ["Sc", "1b", 0.8202, 0.5, 0.6366], ["Sc", "1b", 0.8751, 0.5, 0.243], ["Sc", "1b", 0.9118, 0.5, 0.8802], ["Sb", "1a", 0.1075, 0, 0.8495], ["Sb", "1a", 0.8963, 0, 0.3495], ["Sb", "1b", 0.6078, 0.5, 0.1975], ["Te", "1a", 0.0262, 0, 0.6481], ["Te", "1a", 0.2853, 0, 0.038], ["Te", "1a", 0.7189, 0, 0.5379], ["Te", "1a", 0.9777, 0, 0.148], ["Te", "1b", 0.219, 0.5, 0.5093], ["Te", "1b", 0.3958, 0.5, 0.6985], ["Te", "1b", 0.4779, 0.5, 0.899], ["Te", "1b", 0.5266, 0.5, 0.3988], ["Te", "1b", 0.7856, 0.5, 0.0092]], "relaxed_in": "r²SCAN", "starting_structure": "a guess, made by putting other elements into another crystal's structure, and relaxing or resizing it with learned potentials"}, "values": {"magnetic_order": "ferromagnetic", "kind_of_order_is_decided_in_this_method": false, "net_moment_μB_per_formula_unit": 0.95, "magnetisation_T": 0.039, "site_moments_μB": {"Sc1": 0.08, "Sc2": 0.12, "Sc3": 0.05, "Sc4": 0.12, "Sc6": 0.09, "Sc7": 0.07, "Sc8": 0.04, "Sc9": 0.13, "Sc11": 0.09, "Sc12": 0.04, "Sc13": 0.07, "Sc14": 0.09, "Sc16": 0.11, "Sc17": 0.05, "Sc18": 0.12, "Sc19": 0.11, "Sc20": 0.04, "Sc21": 0.09, "Sc23": 0.13, "Sc24": 0.04}, "spin_polarisation_at_fermi_level_percent": 11, "with_spin_orbit": {"net_spin_moment_μB_per_formula_unit": 1.02}, "without_it_on_the_same_k_points": {"net_spin_moment_μB_per_formula_unit": 1.01}, "list_of_orders": [{"order": "parallel spins", "energy_meV_per_magnetic_atom": 0}, {"order": "no moments", "energy_meV_per_magnetic_atom": 1.7}]}, "ground_state": {"method": "r²SCAN", "program": "dft", "energy_above_hull_meV_per_atom": 0}, "notes_on_the_results": {"notes": ["By their coarse meshes of k-points, the list's energies can be several meV off.", "The magnetic order is undecided, since the lowest states are too close to rank with confidence. One of them has no moments, and the values are for another. The pairs that Te bridges at over 140° are Sc–Te–Sc at 5.66 Å (151°). DFT often gives a metal weak moments that the real one lacks, so this one's may not be real.", "No state is clearly lower than this one, of those found from 12 collinear starts. The list's distances and energies, per magnetic atom, are from rougher runs with fewer k-points, on the structure relaxed from parallel spins. With the full k-points, and relaxed only where that promised a gain, the best other state lies 2.1 meV per magnetic atom higher. One rougher run, whose opposed spins are slight within the atomic spheres, ended 0.3 meV per magnetic atom above parallel spins, and isn't counted among the other states. The atoms that count as magnetic here are 7/12 of the Sc."]}}